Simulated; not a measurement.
{"material": "Pm-3m TmIn₃(110) on Pnma NdGaO₃(001)", "family": "metals on semiconductors and insulators", "design": {"substrate": "NdGaO3", "film": "TmIn3", "fit": 1}, "method": "One abrupt interface between two stoichiometric slabs in vacuum, at 0 K, with the film strained to the substrate. Indices are on the axes of each space group's standard setting. Each crystal was relaxed beforehand in r²SCAN+rVV10 in VASP. The learned potential PET-MAD ranked its faces and endings, and with D3 chose the arrangement, and but for magnetic metals and some other magnets set the film's thinning and inner displacements and each slab's far face, which DFT holds as they are. r²SCAN+rVV10 in our DFT code (PAW, 480 eV, dipole correction) relaxed up to 6 Å on each side of the interface, and the same atoms of each slab alone, for up to three pairs of endings. The values are those of the pair with the highest work of separation less the cost of its two cuts, which is the potential's less what the bare slabs gain in DFT. Band edges are those of the unstrained bulk crystals in HSE06, plus any spin–orbit shift from r²SCAN in VASP, lined up by the atoms' potentials in each slab's middle, and followed to the interface along any field there.", "check_against_measurements": {"summary": "The barriers were compared with published measurements on 249 pairs, whatever face was measured and with a pair's two barriers related by its measured gap, and were 0.45 eV off for electrons and 0.53 for holes (root mean square), with the largest misses on wide gaps. Their differences between two substrates under one metal beat predicting none, though for electrons only narrowly without the gaps of over 5 eV, but those between two metals on one substrate didn't: they were 0.44 eV off against 0.38, though 70% of those measured at 0.2 eV or more had the right sign. The works were compared with those of 62 pairs, mostly from liquid drops on ceramics or glass and then raised by 28% (the median by which the solid metals' calculated surface energies exceed their liquids' measured surface tensions), and were 0.76 J/m² too high on average, most of all on nitrides, SiC and diamond, and their differences were worse than predicting none (1.04 against 0.54 J/m²). The dipole is unchecked. Where two metals' barriers were calculated to differ by 0.65 eV or more, the measured difference was typically a third of that, so a ranking of metals is the calculation's, and may not hold in real contacts. The 25 electron barriers that were calculated at 0.6 eV or less, with 1.5 eV or more for holes, were 0.5 eV too low on average. About a fifth of the library was added after this comparison: most of its magnets, ordered alloys and semimetals, every crystal of over 24 atoms, and those with Pr, Nd or a noble gas. Eleven electron barriers with those metals, seven of them Cr's, were then 0.77 eV off, or 0.43 without Cr on BN, which was 2.2 eV too low. Three more were stopped unfinished.", "properties": {"electron barrier": {"bar": "missed, with an error in a change of substrate of 0.63 eV, against a bar of 0.40 and 1.31 for predicting no change", "least_change_taken_as_resolved": "0.65 eV"}, "hole barrier": {"bar": "missed, with an error in a change of substrate of 0.80 eV, against a bar of 0.40 and 1.71 for predicting no change", "least_change_taken_as_resolved": "0.8 eV"}}, "failed": {"a barrier's change between two metals on one substrate": "an error of 0.44 eV, against a bar of 0.40 and 0.38 for predicting no change", "work of separation": "an error in a change of 1.04 J/m², against a bar of 0.45 and 0.54 for predicting no change"}}, "known_limit": "Against measurements of liquid metals on crystals with a gap, this method's works of separation did worse than predicting no change. They are those of ideal, clean faces, and can be many times the measured ones, above all on diamond, SiC and nitrides. Where our DFT code holds a lanthanide's 4f shell in the core, it uses pslibrary's PAW files with an added f projector. That projector was set by agreement with VASP, so a repeat in VASP isn't wholly independent.", "warnings": ["The 4f electrons of Nd and Tm are held in the core, as for a trivalent atom, by pslibrary's PAW files with an added f projector that was set by agreement with VASP.", "In real NdGaO₃, 4f levels can lie inside this gap, which may then be narrower by half an eV or more, and neither code has them.", "Nothing tests how far the two crystals would react in time, or whether this interface could be grown. Other faces, endings or oxygen contents can give very different values."], "caution": "Some of these results are doubtful; see the notes after them.", "substrate": {"formula": "NdGaO3", "space_group": "Pnma", "lattice_lengths_A": [5.503, 7.708, 5.423], "face": "(001)", "cells_in_the_ending": 1, "outer_planes_before_relaxing": "O₂, O at 0.7 Å, Nd₂Ga₂ at 1.1 Å, O at 1.6 Å", "on_the_relaxed_bare_face": "each element's outermost atom lies at a depth of 0.0 Å for O, 0.9 Å for Nd and 1.0 Å for Ga", "hse06_gap_eV": 5.67, "r2scan_rvv10_gap_without_spin_orbit_coupling_eV": 4.63, "spin_orbit_coupling_included": true, "bare_ionisation_energy_eV": 7.66, "bare_electron_affinity_eV": 1.99}, "film": {"formula": "TmIn3", "space_group": "Pm-3m", "lattice_lengths_A": [4.554, 4.554, 4.554], "face": "(110)", "cells_in_the_ending": 1, "outer_planes_before_relaxing": "TmIn, In₂ at 1.6 Å", "on_the_relaxed_bare_face": "each element's outermost atom lies at a depth of 0.0 Å for In and 0.3 Å for Tm", "note": "The lattice lengths are the unstrained crystal's, and the bare levels the strained film's.", "bare_work_function_eV": 3.5}, "fit": "3 cells of TmIn₃(110) on 2 of NdGaO₃(001), with [1-11] along [010], in 84.8 Å² and 188 atoms; the film is strained by −1.4% and −2.3% in the plane and +1.6% along its normal", "values": {"electron_barrier_eV": 1.7, "hole_barrier_eV": 3.98, "work_of_separation_J_per_m2": 1.81, "shortest_distance_across_A": 2.12, "interface_dipole_eV": -0.18}, "standard_errors": {}, "definitions": {"electron_barrier_eV": "The substrate's conduction edge less the Fermi level.", "hole_barrier_eV": "The Fermi level less the substrate's valence edge.", "work_of_separation_J_per_m2": "The energy to part the interface into two relaxed slabs, with the film still strained.", "shortest_distance_across_A": "The shortest distance between an atom of the substrate and one of the film.", "interface_dipole_eV": "How far joining raises the film's levels against the substrate's, from where a common vacuum level puts them."}, "search": ["the learned potential PET-MAD, with D3's dispersion, relaxed 48 placings of 4 pairs of endings, and has a work of separation of 1.69 J/m² for this one", "NdGaO₃ ends, before relaxing and in one cell of its face, in O₂, O at 0.7 Å, Nd₂Ga₂ at 1.1 Å, O at 1.6 Å", "TmIn₃ ends, before relaxing and in one cell of its face, in TmIn, In₂ at 1.6 Å", "the potential has no spin, and was given La in place of Nd and Y in place of Tm"], "other_endings": ["in the same DFT with NdGaO₃ ending in O, O at 0.4 Å, O at 1.1 Å, Nd₂Ga₂ at 1.6 Å (the cut goes through a plane of O₂, and leaves it partly filled, with O), which ranks 0.21 J/m² behind: electron barrier 1.77 eV, hole barrier 3.90 eV, dipole −0.54 eV and work of separation 1.62 J/m², with a bare ionisation energy of 7.94 eV for NdGaO₃ and Tm–O nearest across (its joined cell's furthest atom, of O, moved 1.78 Å; less sure, for a rearranged joined cell and the start of a reaction or of mixing)", "in the same DFT with TmIn₃ ending in In₂, TmIn at 1.6 Å, which ranks 0.90 J/m² behind: electron barrier 1.80 eV, hole barrier 3.88 eV, dipole +0.27 eV and work of separation 0.92 J/m², with a bare work function of 4.05 eV for TmIn₃ and In–O nearest across (its joined cell's furthest atom, of Nd, moved 0.75 Å)"], "bonding": "shortest distance across 2.12 Å (Tm–O, the film's atom first); contacts within 1.17 times their covalent radii and 0.7 Å of both atoms' shortest: Tm–O 7.1 per nm² at 2.12–2.31 Å, In–O 1.2 per nm² at 2.35 Å, Tm–Ga 1.2 per nm² at 2.83 Å, In–Ga 1.2 per nm² at 3.02 Å, In–Nd 1.2 per nm² at 3.52 Å", "structure": {"cell_A": [[0.0, 7.708, 0.0], [-11.005, 0.0, 0.0], [0.0, 0.0, 46.08]], "symbols": "O O O Nd Ga Ga Nd O O O O O O Nd Ga Ga Nd O O O O O O Nd Ga Ga Nd O O O O O O Nd Ga Ga Nd O O O O O O Nd Ga Ga Nd O O O O O O Nd Ga Ga Nd O O O O O O Nd Ga Ga Nd O O O O O O Nd Ga Ga Nd O O O O O O Nd Ga Ga Nd O O O O O O Nd Ga Ga Nd O O O O O O Nd Ga Ga Nd O O O O O O Nd Ga Ga Nd O O O O O O Nd Ga Ga Nd O O O O O O Nd Ga Ga Nd O O O In In Tm In In In Tm In In In Tm In In In Tm In In In Tm In In In Tm In In In Tm In In In Tm In In In Tm In In In Tm In In In Tm In In In Tm In", "substrate_atoms": 140, "positions_from_the_learned_potential_A": [[-3.68, 3.81, 7.01], [-3.68, 0.04, 7.01], [-5.73, 5.78, 7.62], [-2.67, 1.93, 7.95], [-5.28, 7.65, 8.01], [-5.29, 3.92, 8.01], [-2.75, 5.78, 7.93], [-0.12, 1.93, 8.05], [-1.46, 4.0, 9.17], [-1.46, 7.56, 9.17], [-4.29, 4.1, 9.64], [-4.29, 7.46, 9.64], [-2.83, 1.93, 10.37], [-0.17, 5.78, 10.69], [-2.73, 0.01, 10.76], [-2.73, 3.84, 10.76], [-5.38, 1.93, 10.68], [-2.65, 5.78, 11.08], [-1.16, 3.56, 11.93], [-1.16, 0.29, 11.93], [-3.91, 3.52, 12.35], [-3.91, 0.33, 12.35], [-5.41, 5.78, 13.06], [-2.51, 1.93, 13.44], [-5.5, 0.0, 13.5], [-5.5, 3.85, 13.5], [-3.0, 5.78, 13.55], [-0.09, 1.93, 13.93], [-1.59, 4.18, 14.64], [-1.59, 7.38, 14.64], [-4.34, 4.18, 15.06], [-4.34, 7.38, 15.06], [-2.85, 1.93, 15.77], [-0.24, 5.78, 16.15], [-2.75, 0.0, 16.21], [-2.75, 3.85, 16.21], [-5.26, 1.93, 16.26], [-2.66, 5.78, 16.64], [-1.16, 3.52, 17.35], [-1.16, 0.33, 17.35], [-3.91, 3.52, 17.77], [-3.91, 0.33, 17.77], [-5.41, 5.78, 18.48], [-2.51, 1.93, 18.86], [-5.5, 0.0, 18.92], [-5.5, 3.85, 18.92], [-3.0, 5.78, 18.97], [-0.09, 1.93, 19.35], [-1.55, 4.15, 20.13], [-1.51, 7.43, 20.16], [-4.32, 4.2, 20.45], [-4.3, 7.38, 20.49], [-2.98, 1.92, 21.34], [-0.15, 5.79, 21.66], [-2.77, 7.68, 21.65], [-2.79, 3.87, 21.63], [-5.47, 1.9, 21.73], [-2.64, 5.74, 22.12], [-1.23, 3.39, 22.82], [-1.38, 0.28, 22.93], [-4.12, 3.66, 23.11], [-4.08, 0.09, 23.26], [-4.98, 5.66, 24.71], [-2.78, 1.94, 24.13], [-5.5, 0.08, 24.62], [-5.59, 3.87, 24.37], [-2.47, 6.09, 24.54], [-10.54, 2.45, 25.48], [-1.9, 3.86, 25.4], [-1.63, 0.67, 25.87], [-9.18, 3.81, 7.01], [-9.18, 0.04, 7.01], [-0.23, 5.78, 7.62], [-8.17, 1.93, 7.95], [-10.79, 7.65, 8.01], [-10.79, 3.92, 8.01], [-8.25, 5.78, 7.93], [-5.62, 1.93, 8.05], [-6.96, 4.0, 9.17], [-6.96, 7.56, 9.17], [-9.79, 4.1, 9.64], [-9.79, 7.46, 9.64], [-8.33, 1.93, 10.37], [-5.67, 5.78, 10.69], [-8.23, 0.01, 10.76], [-8.23, 3.84, 10.76], [-10.88, 1.93, 10.68], [-8.15, 5.78, 11.08], [-6.67, 3.56, 11.93], [-6.67, 0.29, 11.93], [-9.41, 3.52, 12.35], [-9.41, 0.33, 12.35], [-10.91, 5.78, 13.06], [-8.01, 1.93, 13.44], [0.0, 0.0, 13.5], [0.0, 3.85, 13.5], [-8.5, 5.78, 13.55], [-5.6, 1.93, 13.93], [-7.09, 4.18, 14.64], [-7.09, 7.38, 14.64], [-9.85, 4.18, 15.06], [-9.85, 7.38, 15.06], [-8.35, 1.93, 15.77], [-5.75, 5.78, 16.15], [-8.25, 0.0, 16.21], [-8.25, 3.85, 16.21], [-10.76, 1.93, 16.26], [-8.16, 5.78, 16.64], [-6.66, 3.52, 17.35], [-6.66, 0.33, 17.35], [-9.41, 3.52, 17.77], [-9.41, 0.33, 17.77], [-10.91, 5.78, 18.48], [-8.01, 1.93, 18.86], [0.0, 0.0, 18.92], [0.0, 3.85, 18.92], [-8.5, 5.78, 18.97], [-5.6, 1.93, 19.35], [-7.04, 4.17, 20.15], [-6.98, 7.4, 20.22], [-9.83, 4.1, 20.47], [-9.79, 7.46, 20.46], [-8.14, 1.93, 21.4], [-5.59, 5.79, 21.77], [-8.24, 7.69, 21.7], [-8.29, 3.88, 21.65], [-10.84, 1.77, 21.73], [-8.35, 5.78, 22.02], [-6.79, 3.77, 22.91], [-6.73, 0.03, 23.08], [-9.51, 3.57, 23.24], [-9.42, 0.32, 23.22], [-0.06, 5.65, 24.13], [-8.16, 1.98, 24.38], [-10.77, 0.45, 25.9], [-0.17, 3.81, 24.35], [-8.64, 5.93, 24.39], [-5.59, 2.0, 24.65], [-7.04, 4.25, 25.66], [-7.13, 7.28, 25.79], [-2.26, 5.43, 39.06], [-0.35, 0.39, 39.07], [-10.48, 5.48, 37.31], [-1.3, 2.91, 37.59], [-0.36, 0.38, 35.78], [-2.24, 5.45, 35.78], [-1.3, 2.91, 34.07], [-10.47, 5.48, 34.07], [-2.25, 5.5, 32.39], [-0.42, 0.39, 32.4], [-10.54, 5.5, 30.87], [-1.39, 2.98, 30.62], [-0.37, 0.29, 29.06], [-2.31, 5.58, 28.68], [-1.17, 2.82, 27.16], [-10.33, 5.39, 27.56], [-5.92, 0.29, 39.06], [-4.02, 2.96, 39.07], [-3.14, 0.34, 37.31], [-4.97, 5.48, 37.59], [-4.03, 2.95, 35.78], [-5.91, 0.31, 35.78], [-4.97, 5.48, 34.07], [-3.13, 0.35, 34.07], [-5.85, 0.31, 32.45], [-4.02, 2.92, 32.4], [-3.11, 0.39, 30.72], [-4.85, 5.41, 30.66], [-4.14, 3.05, 28.66], [-5.9, 0.23, 29.33], [-5.8, 5.78, 26.8], [-3.57, 0.36, 27.31], [-9.59, 2.86, 39.06], [-7.69, 5.53, 39.07], [-6.81, 2.91, 37.31], [-8.64, 0.34, 37.59], [-7.7, 5.52, 35.78], [-9.58, 2.88, 35.78], [-8.64, 0.35, 34.07], [-6.8, 2.91, 34.07], [-9.58, 2.92, 32.42], [-7.7, 5.48, 32.42], [-6.76, 2.88, 30.86], [-8.68, 0.36, 30.82], [-7.76, 5.39, 29.29], [-9.6, 2.87, 29.17], [-8.46, 0.19, 27.6], [-6.95, 2.85, 27.56]], "relaxed_positions_A": [[-3.68, 3.81, 7.01], [-3.68, 0.04, 7.01], [-5.73, 5.78, 7.62], [-2.67, 1.93, 7.95], [-5.28, 7.65, 8.01], [-5.29, 3.92, 8.01], [-2.75, 5.78, 7.93], [-0.12, 1.93, 8.05], [-1.46, 4.0, 9.17], [-1.46, 7.56, 9.17], [-4.29, 4.1, 9.64], [-4.29, 7.46, 9.64], [-2.83, 1.93, 10.37], [-0.17, 5.78, 10.69], [-2.73, 0.01, 10.76], [-2.73, 3.84, 10.76], [-5.38, 1.93, 10.68], [-2.65, 5.78, 11.08], [-1.16, 3.56, 11.93], [-1.16, 0.29, 11.93], [-3.91, 3.52, 12.35], [-3.91, 0.33, 12.35], [-5.41, 5.78, 13.06], [-2.51, 1.93, 13.44], [-5.5, 0.0, 13.5], [-5.5, 3.85, 13.5], [-3.0, 5.78, 13.55], [-0.09, 1.93, 13.93], [-1.59, 4.18, 14.64], [-1.59, 7.38, 14.64], [-4.34, 4.18, 15.06], [-4.34, 7.38, 15.06], [-2.85, 1.93, 15.77], [-0.24, 5.78, 16.15], [-2.75, 0.0, 16.21], [-2.75, 3.85, 16.21], [-5.26, 1.93, 16.26], [-2.66, 5.78, 16.64], [-1.16, 3.52, 17.35], [-1.16, 0.33, 17.35], [-3.91, 3.52, 17.77], [-3.91, 0.33, 17.77], [-5.41, 5.78, 18.48], [-2.51, 1.93, 18.86], [-5.5, 0.0, 18.92], [-5.5, 3.85, 18.92], [-3.0, 5.78, 18.97], [-0.09, 1.93, 19.35], [-1.6, 4.19, 20.06], [-1.59, 7.37, 20.03], [-4.35, 4.23, 20.46], [-4.34, 7.35, 20.49], [-2.95, 1.92, 21.16], [-0.26, 5.8, 21.56], [-2.75, 7.7, 21.57], [-2.81, 3.84, 21.59], [-5.35, 1.86, 21.69], [-2.65, 5.74, 22.08], [-1.14, 3.39, 22.66], [-1.23, 0.3, 22.69], [-4.01, 3.4, 23.09], [-3.92, 0.26, 23.21], [-4.93, 5.55, 24.53], [-2.43, 1.89, 24.02], [-5.3, 0.26, 24.54], [-5.57, 3.82, 24.22], [-2.54, 6.02, 24.42], [-11.02, 2.27, 25.25], [-1.95, 3.93, 25.3], [-1.84, 0.21, 25.63], [-9.18, 3.81, 7.01], [-9.18, 0.04, 7.01], [-0.23, 5.78, 7.62], [-8.17, 1.93, 7.95], [-10.79, 7.65, 8.01], [-10.79, 3.92, 8.01], [-8.25, 5.78, 7.93], [-5.62, 1.93, 8.05], [-6.96, 4.0, 9.17], [-6.96, 7.56, 9.17], [-9.79, 4.1, 9.64], [-9.79, 7.46, 9.64], [-8.33, 1.93, 10.37], [-5.67, 5.78, 10.69], [-8.23, 0.01, 10.76], [-8.23, 3.84, 10.76], [-10.88, 1.93, 10.68], [-8.15, 5.78, 11.08], [-6.67, 3.56, 11.93], [-6.67, 0.29, 11.93], [-9.41, 3.52, 12.35], [-9.41, 0.33, 12.35], [-10.91, 5.78, 13.06], [-8.01, 1.93, 13.44], [0.0, 0.0, 13.5], [0.0, 3.85, 13.5], [-8.5, 5.78, 13.55], [-5.6, 1.93, 13.93], [-7.09, 4.18, 14.64], [-7.09, 7.38, 14.64], [-9.85, 4.18, 15.06], [-9.85, 7.38, 15.06], [-8.35, 1.93, 15.77], [-5.75, 5.78, 16.15], [-8.25, 0.0, 16.21], [-8.25, 3.85, 16.21], [-10.76, 1.93, 16.26], [-8.16, 5.78, 16.64], [-6.66, 3.52, 17.35], [-6.66, 0.33, 17.35], [-9.41, 3.52, 17.77], [-9.41, 0.33, 17.77], [-10.91, 5.78, 18.48], [-8.01, 1.93, 18.86], [0.0, 0.0, 18.92], [0.0, 3.85, 18.92], [-8.5, 5.78, 18.97], [-5.6, 1.93, 19.35], [-7.1, 4.21, 20.05], [-7.04, 7.37, 20.14], [-9.84, 4.16, 20.5], [-9.82, 7.4, 20.48], [-8.22, 1.93, 21.23], [-5.73, 5.78, 21.65], [-8.19, 7.71, 21.69], [-8.26, 3.88, 21.63], [-10.68, 1.79, 21.69], [-8.21, 5.78, 22.08], [-6.64, 3.65, 22.67], [-6.57, 0.14, 22.94], [-9.44, 3.54, 23.29], [-9.31, 0.36, 23.19], [-0.13, 5.67, 23.93], [-8.13, 1.95, 24.42], [-10.95, 0.39, 25.9], [-0.16, 3.85, 24.24], [-8.82, 5.98, 24.35], [-5.78, 2.06, 24.74], [-7.15, 4.38, 25.36], [-7.47, 7.32, 25.75], [-2.31, 5.51, 38.87], [-0.4, 0.47, 38.87], [-10.53, 5.55, 37.12], [-1.35, 2.99, 37.4], [-0.41, 0.45, 35.58], [-2.29, 5.52, 35.58], [-1.35, 2.99, 33.88], [-10.52, 5.56, 33.88], [-2.3, 5.56, 32.21], [-0.47, 0.46, 32.21], [-10.58, 5.58, 30.67], [-1.45, 3.03, 30.49], [-0.5, 0.41, 28.88], [-2.36, 5.59, 28.66], [-1.21, 3.05, 27.07], [-10.4, 5.42, 27.45], [-5.98, 0.37, 38.87], [-4.07, 3.03, 38.87], [-3.19, 0.41, 37.12], [-5.02, 5.56, 37.4], [-4.08, 3.02, 35.58], [-5.96, 0.39, 35.58], [-5.02, 5.56, 33.88], [-3.19, 0.42, 33.88], [-5.92, 0.36, 32.23], [-4.06, 2.99, 32.23], [-3.2, 0.45, 30.55], [-4.93, 5.51, 30.53], [-4.2, 3.11, 28.52], [-5.96, 0.33, 29.08], [-6.04, 5.89, 26.41], [-3.57, 0.37, 27.21], [-9.64, 2.94, 38.87], [-7.74, 5.6, 38.87], [-6.86, 2.98, 37.12], [-8.69, 0.42, 37.4], [-7.75, 5.59, 35.58], [-9.63, 2.95, 35.58], [-8.69, 0.42, 33.88], [-6.85, 2.99, 33.88], [-9.65, 2.98, 32.23], [-7.75, 5.56, 32.23], [-6.79, 2.96, 30.73], [-8.71, 0.42, 30.66], [-7.78, 5.43, 29.07], [-9.61, 2.94, 29.05], [-8.62, 0.22, 27.5], [-7.01, 2.87, 27.46]], "largest_force_eV_per_A": 0.1}, "notes_on_the_results": {"warnings": ["The joined cell has rearranged, moving an atom of Ga in NdGaO₃ by 1.6 Å and an atom of Tm in TmIn₃ by 1.4 Å, and another search could end elsewhere.", "The crystals have begun to react or mix, and the values include that. These atoms have lost at least half of their shortest bonds to their own crystal, and are bonded to the other: 1 Ga of NdGaO₃ (from O to Tm)."]}, "run_times": ["structure search with the learned potential PET-MAD and D3 (188 atoms): 781 s on 16 vCPUs (AMD EPYC).", "r²SCAN+rVV10 potentials and edges of a bulk crystal in our DFT code (20 atoms): 6 s on 16 vCPUs (AMD EPYC).", "HSE06 band edges of a bulk crystal in our DFT code (20 atoms): 39 s on 60 vCPUs (Intel Xeon).", "r²SCAN+rVV10 relaxation of a slab in our DFT code, 7 runs (48 to 188 atoms): 70 to 1,750 s each on 16 vCPUs (Intel Xeon).", "r²SCAN+rVV10 single point of a slab in our DFT code, 3 runs (188 atoms): 241 to 561 s each on 60 vCPUs (AMD EPYC, Intel Xeon).", "r²SCAN+rVV10 single point of a slab in our DFT code, 4 runs (48 to 140 atoms): 61 to 419 s each on 16 vCPUs (Intel Xeon)."]}